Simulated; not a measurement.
{"film": "amorphous Ga–Zn oxide (Ga:Zn = 5:1)", "defect": "an added H₂ molecule", "series": "H₂ molecules in amorphous Ga–Zn oxide (Ga:Zn = 5:1), from site to site", "method": "Plane-wave PAW DFT in our DFT code, at the one k-point (¼, ¼, ¼) and at the film's own fixed lattice. r²SCAN found the structures, with the middle of a smooth cutoff at 330 eV in the searches and then at 540 eV. HSE06, DD-PBE0 and HISS are single points at those structures, at 510 eV. DD-PBE0 has 1/ε∞ = 0.309 of exact exchange, by the film's calculated ε∞, and HISS is a double range-separated hybrid. An even number of electrons was relaxed without spin, and then tested for a lower magnetic state in r²SCAN, but in the hybrids only at saddles with a narrow gap. \"HSE06, relaxed\" is no single point, but has each structure converged again in HSE06. At each charge DFT relaxed starting structures about the site, and for a full shell that stayed there a learned potential proposed more. The lowest form at the site was taken, which needn't be the lowest in the cell. Where hops were searched, it then settled, step by step, into any lower minimum that it reaches with its electrons kept, either over less than 0.2 eV or, if that minimum is no hop away, by a way no higher than its lowest hop. Values are for the settled form unless they say otherwise. Only intact H₂ was searched, and a split pair may lie lower. Its turning is treated as a harmonic vibration, which is crude in a wide void. A hop moves an O or H by over 1.5 Å to another site, or changes what an H is bonded to. It keeps any trapped electrons at every minimum and saddle on its way, and in r²SCAN has a barrier back of at least 0.15 eV. Its barrier is r²SCAN's highest saddle over the start, with no zero-point energy or correction for images. Where it has several, those within 0.1 eV of that one were tested too, and some lower ones, as where its prefactor is large. Its rate adds the waiting time over any of them that lengthens the wait by a quarter or more in some method. An untested one may still be the slowest. A rate is along that one way, and counts no time in any minimum but the start. A hop's end may fall further. A single hop may be undone, so these aren't the activation energies of diffusion. Climbing-image nudged elastic bands (NEBs) ran towards the likeliest neighbouring minima. A saddle was sought at each hump, and any that converged was relaxed down both sides, until saddles, or NEBs with no hump, joined the two ends, or a few rounds had run. The lowest hops found are given, with each sort of end in turn. Rates are from harmonic transition-state theory with quantum modes and no thermal expansion, times Skodje and Truhlar's tunnelling factor for a parabolic barrier. A prefactor is one saddle's rate divided by exp(−barrier/kT), so it includes the zero-point energy, which the barrier leaves out. Every method's rate has r²SCAN's prefactor, in which any other mode within 15 cm⁻¹ of zero counts as 15. The modes are the whole cell's, at the lower cutoff. Structures and charges are r²SCAN's. In, Ga and Zn count as bonded to O within 2.65, 2.35 and 2.5 Å, and to H within 2.45, 2.2 and 2.25. A bond to O is broken or made if it passes that by 0.15 Å on both sides. Coordinates are in Å from the O, the vacant site, the H or the middle of two H.", "film's_making": "The film is modelled by 8 cubic, periodic and stoichiometric cells of 174 atoms, with no surface and no hydrogen of their own. A learned potential cooled each from a melt, at 10 K/ps from 1,900 to 700 K, at no pressure. r²SCAN relaxed the cells to zero pressure, though a cube keeps a shear stress of about 1 GPa, and aged them: it put a vacancy (neutral, and +2) or a proton at each O, or a hydride beside each metal atom, relaxed, undid that and relaxed again, and kept any form that was over 0.04 eV lower with no O–O or metal–metal bond. A wider search can still find lower ones. A sputtered or ALD film isn't made so, and its structure may differ.", "known_errors": "At 34 sites r²SCAN's search was repeated with twice the effort and another seed. Of their 50 lowest barriers, 37 stayed within 0.05 eV. The rest moved by a median of 24%, and three several-fold, mostly as the defect began in another form. At the full cutoff and with opposite finite differences, 12 hops' r²SCAN prefactors moved by 0.08 of a decade (root mean square; 20%), but the harmonic approximation itself wasn't tested. Converged again in cells eight times as large, in r²SCAN at the lower cutoff, 61 barriers moved by 0.10 eV (root mean square; 12% of their mean), and most where the defect rearranges the film widely. Nine more had saddles whose filled level lay over r²SCAN's conduction edge or within 0.3 eV of it, and at least four of those ionised. Even with their electrons kept at the defect, the nine fell by 25% on average (17% in HSE06 at those structures), and two by over 75%. At the same structures, 31 r²SCAN barriers differed in VASP by 0.05 eV (root mean square; 6%). Against the RPA at the same structures, 36 barriers of defects with H were on average 12% lower in r²SCAN, and 7 to 8% in HSE06 and DD-PBE0, while HISS's scattered by 12%. For 24 of bare vacancies, the root mean square difference was 5% in HSE06 and DD-PBE0, 10% in r²SCAN and 14% in HISS.", "lab_check": "We found no measured barrier or rate that is known to be this defect's, so these values are unchecked. Models of films' anneals and transistors' drift that were built on like calculations have missed their tests against measurements.", "cell": {"atoms": "Ga60 Zn12 O102", "side_Å": 12.78, "film's_density_g/cm³": 5.2}, "site": "cell 4, site 173, an O that was chosen beside its cell's widest void", "charges": [{"charge": "0", "start": {"hydrogen_is": "H₂", "hydrogen": [{"nearest_O_Å": 2.186, "other_H_Å": 0.747, "Bader_charge_e": 0.03}, {"nearest_O_Å": 2.487, "other_H_Å": 0.747, "Bader_charge_e": -0.04}]}, "search": "66 relaxations at neighbouring places, 43 NEBs and 44 saddles", "hops": [{"hop": "from H₂ to one H on metal and a hydroxyl", "saddles_on_the_way": 3, "at_the_highest": "a rearrangement on the way", "H_moves_Å": [1.27, 0.38], "film's_change": {"furthest_move": "O by 1.23 Å", "move_over_0.5_Å": "8 O, 6 Ga and 2 Zn", "bonds_broken": "5 Ga–O and 3 Zn–O", "bonds_made": "6 Ga–O and 2 Zn–O"}, "saddle": {"its_unstable_mode_moves_most": "O", "hydrogen": [{"nearest_O_Å": 1.031, "next_O_Å": 2.63, "between_those_O_Å": 2.88, "nearest_O's_metals": "Ga at 1.97 Å (5 O), Ga at 2.00 Å (4 O), Zn at 2.05 Å (4 O)", "other_H_Å": 1.345, "Bader_charge_e": 0.57}, {"nearest_O_Å": 2.362, "its_metals": "Ga at 1.67 Å (4 O)", "other_H_Å": 1.345, "Bader_charge_e": -0.48}], "moving_O's_metals": "Ga at 1.84 Å (4 O), Ga at 1.85 Å (4 O), Zn at 2.38 Å (5 O)", "atoms_within_3.5_Å_of_the_moving_O_xyz": "O 0.00 0.00 0.00; Ga 1.80 0.42 0.03; Ga -0.79 -1.68 -0.06; Zn -1.11 0.41 2.07; Ga -0.97 1.05 -1.99; O -1.92 -1.23 1.27; O 1.65 2.22 -0.36; O -1.12 2.46 -0.81; O -0.25 -2.37 -1.67; O 2.36 0.18 1.79; O -1.92 -0.38 -2.46; O 2.96 -0.57 -1.00; Zn 0.19 3.12 0.62; O 0.72 1.28 -2.93; O -0.44 2.37 2.39; O -0.09 -3.34 0.63", "imaginary_wavenumber_cm⁻¹": 105}, "end": {"hydrogen_is": "one H on metal and a hydroxyl", "hydrogen": [{"nearest_O_Å": 0.977, "next_O_Å": 2.44, "between_those_O_Å": 2.86, "nearest_O's_metals": "Ga at 1.88 Å (5 O), Zn at 1.96 Å (4 O)", "other_H_Å": 1.645, "Bader_charge_e": 0.59}, {"nearest_O_Å": 2.584, "its_metals": "Ga at 1.56 Å (3 O)", "other_H_Å": 1.645, "Bader_charge_e": -0.41}]}, "end_over_the_start_eV": {"r²SCAN": 0.73, "HSE06": 0.84, "DD-PBE0": 0.96, "HISS": 1.12, "HSE06, relaxed": 0.84}, "barrier_eV": {"r²SCAN": 0.88, "HSE06": 0.94, "DD-PBE0": 1.01, "HISS": 1.1, "HSE06, relaxed": 0.94}, "barrier's_range_across_methods": {"eV": 0.21, "percent_of_their_mean": 22}, "zero-point_change_eV": 0.03, "other_saddles_that_slow_it": [{"over_r²SCAN's_highest_eV": {"r²SCAN": -0.02, "HSE06": -0.01, "DD-PBE0": 0.01, "HISS": 0.0}, "imaginary_wavenumber_cm⁻¹": 63, "zero-point_change_eV": 0.03, "prefactor_THz": {"100 °C": 8.3, "250 °C": 11.0, "400 °C": 12.0}}], "rates": {"100 °C": {"prefactor_THz": 3.8, "log10_of_the_rate_per_second": {"r²SCAN": 0.5, "HSE06": -0.3, "DD-PBE0": -1.2, "HISS": -2.4, "HSE06, relaxed": -0.3}, "range_in_decades": 2.9, "H's_rate_over_D's": 0.8}, "250 °C": {"prefactor_THz": 4.0, "log10_of_the_rate_per_second": {"r²SCAN": 4.0, "HSE06": 3.4, "DD-PBE0": 2.7, "HISS": 1.9, "HSE06, relaxed": 3.4}, "range_in_decades": 2.1, "H's_rate_over_D's": 1.0}, "400 °C": {"prefactor_THz": 3.7, "log10_of_the_rate_per_second": {"r²SCAN": 5.9, "HSE06": 5.4, "DD-PBE0": 4.9, "HISS": 4.2, "HSE06, relaxed": 5.4}, "range_in_decades": 1.6, "H's_rate_over_D's": 1.1}}, "notes": ["In HISS there is little or no barrier back, so the end wouldn't last.", "Its rates, and H's over D's (in r²SCAN), count the other saddle given too, while the barrier and the prefactor beside them are those of r²SCAN's highest alone. A height over it is from single points at both saddles, as the search left them, with spin tested only at a narrow gap. Relaxed HSE06 takes HSE06's."]}, {"hop": "from H₂ to one H on metal and a hydroxyl", "saddles_on_the_way": 3, "H_moves_Å": [2.39, 2.17], "film's_change": {"furthest_move": "Ga by 1.16 Å", "move_over_0.5_Å": "1 Ga and 3 O", "bonds_broken": "3 Ga–O and 2 Zn–O", "bonds_made": "2 Ga–O and 1 Zn–O"}, "saddle": {"its_unstable_mode_moves_most": "H", "hydrogen": [{"nearest_O_Å": 1.39, "next_O_Å": 2.5, "between_those_O_Å": 2.83, "nearest_O's_metals": "Ga at 1.86 Å (5 O), Ga at 1.97 Å (5 O), Zn at 2.09 Å (4 O)", "its_metals": "Ga at 2.10 Å (4 O)", "other_H_Å": 0.869, "Bader_charge_e": 0.35}, {"nearest_O_Å": 2.259, "its_metals": "Ga at 1.79 Å (4 O)", "other_H_Å": 0.869, "Bader_charge_e": -0.33}], "atoms_within_3.5_Å_of_the_moving_H_xyz": "H 0.00 0.00 0.00; H -0.01 0.86 -0.14; O 0.01 -1.38 0.15; Ga -1.77 1.14 0.04; O -2.13 -0.21 -1.29; Ga -1.18 -1.88 -1.33; O 2.35 0.06 -1.15; Zn 2.04 -1.65 -0.30; Ga 0.07 -1.95 1.91; O -1.51 1.29 1.95; O 0.80 -0.59 2.96; Ga 2.78 1.44 0.00; O 0.20 -1.80 -2.58; O -1.24 2.90 -0.55; O 1.99 1.90 1.63; O 1.61 3.00 -0.62", "imaginary_wavenumber_cm⁻¹": 480}, "end": {"hydrogen_is": "one H on metal and a hydroxyl", "hydrogen": [{"nearest_O_Å": 1.01, "next_O_Å": 2.62, "between_those_O_Å": 2.91, "nearest_O's_metals": "Ga at 1.90 Å (5 O), Ga at 2.08 Å (5 O), Zn at 2.20 Å (4 O)", "other_H_Å": 1.27, "Bader_charge_e": 0.57}, {"nearest_O_Å": 2.273, "its_metals": "Ga at 1.59 Å (4 O)", "other_H_Å": 1.27, "Bader_charge_e": -0.42}]}, "end_over_the_start_eV": {"r²SCAN": 0.7, "HSE06": 0.67, "DD-PBE0": 0.67, "HISS": 0.63, "HSE06, relaxed": 0.67}, "barrier_eV": {"r²SCAN": 0.98, "HSE06": 1.01, "DD-PBE0": 1.03, "HISS": 1.0, "HSE06, relaxed": 1.01}, "barrier's_range_across_methods": {"eV": 0.05, "percent_of_their_mean": 5}, "zero-point_change_eV": 0.03, "rates": {"100 °C": {"prefactor_THz": 1.4, "log10_of_the_rate_per_second": {"r²SCAN": -1.0, "HSE06": -1.5, "DD-PBE0": -1.7, "HISS": -1.4, "HSE06, relaxed": -1.5}, "range_in_decades": 0.7, "H's_rate_over_D's": 1.5}, "250 °C": {"prefactor_THz": 1.3, "log10_of_the_rate_per_second": {"r²SCAN": 2.7, "HSE06": 2.4, "DD-PBE0": 2.2, "HISS": 2.5, "HSE06, relaxed": 2.4}, "range_in_decades": 0.5, "H's_rate_over_D's": 1.6}, "400 °C": {"prefactor_THz": 1.1, "log10_of_the_rate_per_second": {"r²SCAN": 4.7, "HSE06": 4.5, "DD-PBE0": 4.3, "HISS": 4.6, "HSE06, relaxed": 4.5}, "range_in_decades": 0.4, "H's_rate_over_D's": 1.6}}}, {"hop": "H₂ moves to another place", "saddles_on_the_way": 3, "H_moves_Å": [5.14, 5.07], "film's_change": {"furthest_move": "Ga by 1.10 Å", "move_over_0.5_Å": "1 Ga and 1 O", "bonds_broken": "2 Ga–O and 1 Zn–O", "bonds_made": "2 Ga–O"}, "saddle": {"its_unstable_mode_moves_most": "H", "hydrogen": [{"nearest_O_Å": 2.092, "other_H_Å": 0.744, "Bader_charge_e": -0.03}, {"nearest_O_Å": 1.909, "other_H_Å": 0.744, "Bader_charge_e": 0.01}], "atoms_within_3.5_Å_of_the_moving_H_xyz": "H 0.00 0.00 0.00; H -0.51 -0.45 -0.31; O 1.86 0.33 -0.28; Ga 1.75 -1.53 -0.10; O -0.62 1.10 -2.01; Ga -1.16 -1.36 1.66; O -2.37 -0.45 0.64; Zn 1.14 0.28 -2.22; O 0.43 -2.24 1.05; Ga -2.44 1.23 -0.15; O 1.42 -1.64 -1.89; O -0.65 2.10 1.99; Ga 2.55 1.90 0.16; Ga -0.18 2.89 -1.65; O -1.59 2.93 -0.42", "imaginary_wavenumber_cm⁻¹": 306}, "end": {"hydrogen_is": "H₂", "hydrogen": [{"nearest_O_Å": 2.1, "other_H_Å": 0.747, "Bader_charge_e": -0.01}, {"nearest_O_Å": 2.012, "other_H_Å": 0.747, "Bader_charge_e": -0.01}]}, "end_over_the_start_eV": {"r²SCAN": 0.49, "HSE06": 0.5, "DD-PBE0": 0.48, "HISS": 0.4, "HSE06, relaxed": 0.5}, "barrier_eV": {"r²SCAN": 1.12, "HSE06": 1.11, "DD-PBE0": 1.1, "HISS": 1.02, "HSE06, relaxed": 1.12}, "barrier's_range_across_methods": {"eV": 0.11, "percent_of_their_mean": 10}, "zero-point_change_eV": 0.07, "rates": {"100 °C": {"prefactor_THz": 0.43, "log10_of_the_rate_per_second": {"r²SCAN": -3.5, "HSE06": -3.4, "DD-PBE0": -3.2, "HISS": -2.1, "HSE06, relaxed": -3.4}, "range_in_decades": 1.5, "H's_rate_over_D's": 1.0}, "250 °C": {"prefactor_THz": 0.66, "log10_of_the_rate_per_second": {"r²SCAN": 1.0, "HSE06": 1.1, "DD-PBE0": 1.2, "HISS": 2.0, "HSE06, relaxed": 1.1}, "range_in_decades": 1.0, "H's_rate_over_D's": 1.2}, "400 °C": {"prefactor_THz": 0.8, "log10_of_the_rate_per_second": {"r²SCAN": 3.5, "HSE06": 3.6, "DD-PBE0": 3.7, "HISS": 4.3, "HSE06, relaxed": 3.6}, "range_in_decades": 0.8, "H's_rate_over_D's": 1.2}}}]}], "note_on_the_runs": "A run of rough relaxations has up to four, with the time of all and the steps of the longest.", "run_times": ["rough r²SCAN relaxations of a search, in our DFT code, 18 runs (176 atoms): 390 to 1,461 s each on 4 vCPUs (AMD EPYC, Intel Xeon).", "rough r²SCAN bands, with their saddles and descents, in our DFT code, 24 runs (176 atoms): 379 to 11,598 s each on 4 vCPUs (AMD EPYC, Intel Xeon).", "rough r²SCAN bands, with their saddles and descents, in our DFT code, 19 runs (176 atoms): 134 to 2,417 s each on 8 vCPUs (AMD EPYC, Intel Xeon).", "r²SCAN saddle search and single point, in our DFT code, 3 runs (176 atoms): 571 to 690 s each on 8 vCPUs (Intel Xeon).", "single points in HSE06, DD-PBE0, HISS, with the search for lower states, in our DFT code, 6 runs (176 atoms): 37 to 52 s each on one H100.", "HSE06 saddle search and single point, in our DFT code, 3 runs (176 atoms): 25 to 26 s each on one H100.", "r²SCAN relaxation and single point, in our DFT code, 3 runs (176 atoms): 259 to 761 s each on 8 vCPUs (Intel Xeon).", "HSE06 relaxation and single point, in our DFT code, 3 runs (176 atoms): 21 to 27 s each on one H100.", "the whole cell's rough r²SCAN force constants, by finite differences, in our DFT code, 3 runs (176 atoms): 5,672 to 7,207 s each on 16 vCPUs (AMD EPYC, AMD EPYC 9755, Intel Xeon).", "the whole cell's rough r²SCAN force constants, by finite differences, in our DFT code, 3 runs (176 atoms): 197 to 262 s each on one H100.", "single points in r²SCAN, HSE06, DD-PBE0, HISS, with the search for lower states, in our DFT code, 4 runs (176 atoms): 43 to 59 s each on one H100."]}